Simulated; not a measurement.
{"material": "P6₃/m Ti₃Se₄(10-10) on P6₃mc AlN(11-20)", "family": "metals on semiconductors and insulators", "design": {"substrate": "AlN", "film": "Ti3Se4", "fit": 1}, "method": "One abrupt interface between two stoichiometric slabs in vacuum, at 0 K, with the film strained to the substrate. Indices are on the axes of each space group's standard setting. Each crystal was relaxed beforehand in r²SCAN+rVV10 in VASP. The learned potential PET-MAD ranked its faces and endings, and with D3 chose the arrangement, and but for magnetic metals and some other magnets set the film's thinning and inner displacements and each slab's far face, which DFT holds as they are. r²SCAN+rVV10 in our DFT code (PAW, 480 eV, dipole correction) relaxed up to 6 Å on each side of the interface, and the same atoms of each slab alone, for up to three pairs of endings. The values are those of the pair with the highest work of separation less the cost of its two cuts, which is the potential's less what the bare slabs gain in DFT. Band edges are those of the unstrained bulk crystals in HSE06, plus any spin–orbit shift from r²SCAN in VASP, lined up by the atoms' potentials in each slab's middle, and followed to the interface along any field there.", "check_against_measurements": {"summary": "The barriers were compared with published measurements on 249 pairs, whatever face was measured and with a pair's two barriers related by its measured gap, and were 0.45 eV off for electrons and 0.53 for holes (root mean square), with the largest misses on wide gaps. Their differences between two substrates under one metal beat predicting none, though for electrons only narrowly without the gaps of over 5 eV, but those between two metals on one substrate didn't: they were 0.44 eV off against 0.38, though 70% of those measured at 0.2 eV or more had the right sign. The works were compared with those of 62 pairs, mostly from liquid drops on ceramics or glass and then raised by 28% (the median by which the solid metals' calculated surface energies exceed their liquids' measured surface tensions), and were 0.76 J/m² too high on average, most of all on nitrides, SiC and diamond, and their differences were worse than predicting none (1.04 against 0.54 J/m²). The dipole is unchecked. Where two metals' barriers were calculated to differ by 0.65 eV or more, the measured difference was typically a third of that, so a ranking of metals is the calculation's, and may not hold in real contacts. The 25 electron barriers that were calculated at 0.6 eV or less, with 1.5 eV or more for holes, were 0.5 eV too low on average. About a fifth of the library was added after this comparison: most of its magnets, ordered alloys and semimetals, every crystal of over 24 atoms, and those with Pr, Nd or a noble gas. Eleven electron barriers with those metals, seven of them Cr's, were then 0.77 eV off, or 0.43 without Cr on BN, which was 2.2 eV too low. Three more were stopped unfinished.", "properties": {"electron barrier": {"bar": "missed, with an error in a change of substrate of 0.63 eV, against a bar of 0.40 and 1.31 for predicting no change", "least_change_taken_as_resolved": "0.65 eV"}, "hole barrier": {"bar": "missed, with an error in a change of substrate of 0.80 eV, against a bar of 0.40 and 1.71 for predicting no change", "least_change_taken_as_resolved": "0.8 eV"}}, "failed": {"a barrier's change between two metals on one substrate": "an error of 0.44 eV, against a bar of 0.40 and 0.38 for predicting no change", "work of separation": "an error in a change of 1.04 J/m², against a bar of 0.45 and 0.54 for predicting no change"}}, "known_limit": "Against measurements of liquid metals on crystals with a gap, this method's works of separation did worse than predicting no change. They are those of ideal, clean faces, and can be many times the measured ones, above all on diamond, SiC and nitrides.", "warnings": ["Nothing tests how far the two crystals would react in time, or whether this interface could be grown. Other faces, endings or oxygen contents can give very different values."], "substrate": {"formula": "AlN", "space_group": "P6_3mc", "lattice_lengths_A": [3.102, 3.102, 4.972], "face": "(11-20)", "cells_in_the_ending": 1, "outer_planes_before_relaxing": "Al₂N₂, Al₂N₂ at 1.6 Å", "on_the_relaxed_bare_face": "each element's outermost atom lies at a depth of 0.0 Å for N and 0.2 Å for Al", "hse06_gap_eV": 5.64, "r2scan_rvv10_gap_without_spin_orbit_coupling_eV": 4.88, "spin_orbit_coupling_included": false, "bare_ionisation_energy_eV": 6.85, "bare_electron_affinity_eV": 1.2}, "film": {"formula": "Ti3Se4", "space_group": "P6_3/m", "lattice_lengths_A": [9.857, 9.857, 3.568], "face": "(10-10)", "cells_in_the_ending": 1, "outer_planes_before_relaxing": "Ti, Se at 0.7 Å, Se at 1.5 Å, Ti at 2.2 Å", "on_the_relaxed_bare_face": "each element's outermost atom lies at a depth of 0.0 Å for Ti and 0.3 Å for Se", "note": "The lattice lengths are the unstrained crystal's, and the bare levels the strained film's.", "bare_work_function_eV": 3.64}, "fit": "3 cells of Ti₃Se₄(10-10) on 4 of AlN(11-20), with [1-210] along [0001], in 106.8 Å² and 276 atoms; the film is strained by +0.9% and +0.4% in the plane and −0.4% along its normal", "values": {"electron_barrier_eV": 2.53, "hole_barrier_eV": 3.11, "work_of_separation_J_per_m2": 1.22, "shortest_distance_across_A": 1.97, "interface_dipole_eV": -0.09}, "standard_errors": {}, "definitions": {"electron_barrier_eV": "The substrate's conduction edge less the Fermi level.", "hole_barrier_eV": "The Fermi level less the substrate's valence edge.", "work_of_separation_J_per_m2": "The energy to part the interface into two relaxed slabs, with the film still strained.", "shortest_distance_across_A": "The shortest distance between an atom of the substrate and one of the film.", "interface_dipole_eV": "How far joining raises the film's levels against the substrate's, from where a common vacuum level puts them."}, "search": ["the learned potential PET-MAD, with D3's dispersion, relaxed 48 placings of 3 pairs of endings, and has a work of separation of 1.34 J/m² for this one", "AlN ends, before relaxing and in one cell of its face, in Al₂N₂, Al₂N₂ at 1.6 Å", "Ti₃Se₄ ends, before relaxing and in one cell of its face, in Ti, Se at 0.7 Å, Se at 1.5 Å, Ti at 2.2 Å"], "other_endings": ["in the same DFT with Ti₃Se₄ ending in Se₂, TiSe at 0.4 Å, Ti₂ at 1.7 Å, TiSe₂ at 3.0 Å, which ranks 0.78 J/m² behind: electron barrier 3.34 eV, hole barrier 2.31 eV, dipole +0.14 eV and work of separation 0.44 J/m², with a bare work function of 4.67 eV for Ti₃Se₄ and Ti–N nearest across (its joined cell's furthest atom, of Ti, moved 0.42 Å)", "in the same DFT with Ti₃Se₄ ending in Se, Ti at 1.5 Å, Se₂ at 3.1 Å, which ranks 1.03 J/m² behind: electron barrier 4.46 eV, hole barrier 1.19 eV, dipole −0.63 eV and work of separation 0.22 J/m², with a bare work function of 5.03 eV for Ti₃Se₄ and Se–Al nearest across (its joined cell's furthest atom, of Se, moved 1.78 Å; less sure, for a rearranged joined cell)"], "bonding": "shortest distance across 1.97 Å (Ti–N, the film's atom first); contacts within 1.17 times their covalent radii and 0.7 Å of both atoms' shortest: Ti–N 2.8 per nm² at 1.97–2.11 Å, Ti–Al 0.9 per nm² at 2.46 Å, Se–Al 2.8 per nm² at 2.48–2.58 Å", "structure": {"cell_A": [[9.944, 0.0, 0.0], [0.0, 10.744, 0.0], [0.0, 0.0, 48.0]], "symbols": "Al Al N N Al Al N N Al Al N N Al Al N N Al Al N N Al Al N N Al Al N N Al Al N N Al Al N N Al Al N N Al Al N N Al Al N N Al Al N N Al Al N N Al Al N N Al Al N N Al Al N N Al Al N N Al Al N N Al Al N N Al Al N N Al Al N N Al Al N N Al Al N N Al Al N N Al Al N N Al Al N N Al Al N N Al Al N N Al Al N N Al Al N N Al Al N N Al Al N N Al Al N N Al Al N N Al Al N N Al Al N N Al Al N N Al Al N N Al Al N N Al Al N N Al Al N N Al Al N N Al Al N N Al Al N N Al Al N N Al Al N N Al Al N N Se Se Se Ti Ti Ti Ti Se Se Se Ti Se Se Ti Se Se Se Ti Ti Ti Ti Se Se Se Ti Se Se Ti Se Se Se Ti Ti Ti Ti Se Se Se Ti Se Se Ti Se Se Se Ti Ti Ti Ti Se Se Se Ti Se Se Ti Se Se Se Ti Ti Ti Ti Se Se Se Ti Se Se Ti Se Se Se Ti Ti Ti Ti Se Se Se Ti Se Se Ti", "substrate_atoms": 192, "positions_from_the_learned_potential_A": [[4.87, 0.73, 7.13], [2.38, 4.64, 7.12], [3.11, 0.9, 6.96], [0.62, 4.48, 6.96], [4.97, 3.57, 8.44], [2.49, 1.8, 8.44], [3.08, 3.58, 8.48], [0.59, 1.79, 8.48], [4.96, 0.89, 10.05], [2.48, 4.48, 10.05], [3.06, 0.91, 10.03], [0.58, 4.47, 10.03], [4.96, 3.58, 11.59], [2.48, 1.79, 11.59], [3.07, 3.58, 11.58], [0.58, 1.79, 11.59], [4.96, 0.9, 13.13], [2.48, 4.48, 13.13], [3.07, 0.9, 13.13], [0.58, 4.48, 13.13], [4.96, 3.58, 14.68], [2.48, 1.79, 14.68], [3.07, 3.58, 14.68], [0.58, 1.79, 14.68], [4.96, 0.9, 16.24], [2.48, 4.48, 16.24], [3.07, 0.9, 16.24], [0.58, 4.48, 16.24], [4.96, 3.58, 17.79], [2.48, 1.79, 17.79], [3.07, 3.58, 17.79], [0.58, 1.79, 17.79], [4.96, 0.89, 19.33], [2.48, 4.48, 19.31], [3.06, 0.89, 19.35], [0.58, 4.49, 19.31], [4.96, 3.57, 20.86], [2.48, 1.78, 20.9], [3.08, 3.56, 20.84], [0.58, 1.78, 20.9], [4.93, 0.89, 22.52], [2.51, 4.47, 22.38], [3.03, 0.88, 22.53], [0.62, 4.52, 22.27], [4.83, 3.44, 23.77], [2.38, 1.95, 23.96], [3.07, 3.6, 23.86], [0.52, 1.86, 23.95], [4.87, 6.11, 7.13], [2.38, 10.01, 7.12], [3.11, 6.27, 6.96], [0.62, 9.85, 6.96], [4.97, 8.94, 8.44], [2.49, 7.18, 8.44], [3.08, 8.95, 8.48], [0.59, 7.16, 8.48], [4.96, 6.26, 10.05], [2.48, 9.85, 10.05], [3.06, 6.28, 10.03], [0.58, 9.84, 10.03], [4.96, 8.95, 11.59], [2.48, 7.17, 11.59], [3.07, 8.95, 11.58], [0.58, 7.16, 11.59], [4.96, 6.27, 13.13], [2.48, 9.85, 13.13], [3.07, 6.27, 13.13], [0.58, 9.85, 13.13], [4.96, 8.95, 14.68], [2.48, 7.16, 14.68], [3.07, 8.95, 14.68], [0.58, 7.16, 14.68], [4.96, 6.27, 16.24], [2.48, 9.85, 16.24], [3.07, 6.27, 16.24], [0.58, 9.85, 16.24], [4.96, 8.95, 17.79], [2.48, 7.16, 17.79], [3.07, 8.95, 17.79], [0.58, 7.16, 17.79], [4.96, 6.27, 19.33], [2.48, 9.85, 19.33], [3.06, 6.27, 19.35], [0.58, 9.85, 19.34], [4.96, 8.95, 20.88], [2.49, 7.18, 20.89], [3.07, 8.97, 20.88], [0.59, 7.19, 20.87], [4.97, 6.26, 22.48], [2.49, 9.82, 22.47], [3.07, 6.25, 22.45], [0.59, 9.84, 22.43], [4.79, 8.75, 23.79], [2.43, 7.08, 23.98], [3.02, 8.8, 23.91], [0.52, 7.0, 23.97], [9.84, 0.73, 7.13], [7.36, 4.64, 7.12], [8.08, 0.9, 6.96], [5.59, 4.48, 6.96], [0.0, 3.57, 8.44], [7.46, 1.8, 8.44], [8.05, 3.58, 8.48], [5.56, 1.79, 8.48], [9.93, 0.89, 10.05], [7.45, 4.48, 10.05], [8.03, 0.91, 10.03], [5.55, 4.47, 10.03], [9.94, 3.58, 11.59], [7.45, 1.79, 11.59], [8.04, 3.58, 11.58], [5.55, 1.79, 11.59], [9.94, 0.9, 13.13], [7.45, 4.48, 13.13], [8.04, 0.9, 13.13], [5.55, 4.48, 13.13], [9.94, 3.58, 14.68], [7.45, 1.79, 14.68], [8.04, 3.58, 14.68], [5.55, 1.79, 14.68], [9.94, 0.9, 16.24], [7.45, 4.48, 16.24], [8.04, 0.9, 16.24], [5.55, 4.48, 16.24], [9.94, 3.58, 17.79], [7.45, 1.79, 17.79], [8.04, 3.58, 17.79], [5.55, 1.79, 17.79], [9.94, 0.89, 19.32], [7.44, 4.48, 19.32], [8.04, 0.89, 19.35], [5.56, 4.48, 19.34], [9.92, 3.56, 20.79], [7.43, 1.79, 20.87], [8.02, 3.58, 20.89], [5.53, 1.76, 20.92], [9.92, 0.89, 22.44], [7.44, 4.49, 22.46], [8.03, 0.89, 22.47], [5.56, 4.48, 22.44], [9.89, 3.61, 23.66], [7.32, 1.97, 23.79], [8.1, 3.58, 23.94], [5.56, 1.82, 23.99], [9.84, 6.11, 7.13], [7.36, 10.01, 7.12], [8.08, 6.27, 6.96], [5.59, 9.85, 6.96], [0.0, 8.94, 8.44], [7.46, 7.18, 8.44], [8.05, 8.95, 8.48], [5.56, 7.16, 8.48], [9.93, 6.26, 10.05], [7.45, 9.85, 10.05], [8.03, 6.28, 10.03], [5.55, 9.84, 10.03], [9.94, 8.95, 11.59], [7.45, 7.17, 11.59], [8.04, 8.95, 11.58], [5.55, 7.16, 11.59], [9.94, 6.27, 13.13], [7.45, 9.85, 13.13], [8.04, 6.27, 13.13], [5.55, 9.85, 13.13], [9.94, 8.95, 14.68], [7.45, 7.16, 14.68], [8.04, 8.95, 14.68], [5.55, 7.16, 14.68], [9.94, 6.27, 16.24], [7.45, 9.85, 16.24], [8.04, 6.27, 16.24], [5.55, 9.85, 16.24], [9.94, 8.95, 17.79], [7.45, 7.16, 17.79], [8.04, 8.95, 17.79], [5.55, 7.16, 17.79], [9.94, 6.27, 19.31], [7.45, 9.85, 19.33], [8.04, 6.27, 19.35], [5.56, 9.85, 19.35], [9.93, 8.96, 20.85], [7.43, 7.17, 20.87], [8.03, 8.96, 20.94], [5.54, 7.16, 20.9], [9.92, 6.25, 22.35], [7.45, 9.88, 22.48], [8.04, 6.29, 22.47], [5.55, 9.84, 22.51], [0.13, 8.8, 23.84], [7.38, 7.28, 23.89], [8.17, 8.99, 24.08], [5.61, 7.18, 23.98], [6.97, 9.47, 41.04], [0.13, 0.51, 40.99], [3.66, 0.52, 40.65], [1.86, 9.47, 40.29], [6.09, 0.51, 39.51], [8.92, 9.47, 39.42], [3.09, 0.51, 38.13], [1.24, 9.46, 37.92], [5.0, 9.47, 37.97], [8.02, 0.51, 37.82], [5.84, 0.52, 36.28], [3.37, 0.51, 35.56], [6.8, 9.46, 34.74], [4.34, 9.46, 34.03], [2.12, 9.45, 32.59], [5.1, 0.51, 32.31], [8.81, 0.49, 32.17], [7.0, 9.44, 32.11], [1.24, 0.49, 31.02], [3.93, 9.44, 30.8], [8.13, 0.53, 29.72], [6.35, 9.44, 29.63], [0.04, 9.43, 29.47], [3.03, 0.46, 29.23], [0.69, 0.55, 27.83], [8.09, 0.83, 27.0], [1.06, 9.52, 26.01], [8.52, 9.43, 25.97], [6.97, 2.3, 41.04], [0.13, 4.09, 40.99], [3.66, 4.1, 40.65], [1.86, 2.31, 40.29], [6.09, 4.09, 39.51], [8.92, 2.3, 39.42], [3.09, 4.09, 38.13], [1.24, 2.3, 37.92], [5.0, 2.3, 37.97], [8.02, 4.09, 37.82], [5.84, 4.1, 36.28], [3.37, 4.09, 35.56], [6.8, 2.3, 34.74], [4.34, 2.3, 34.03], [2.12, 2.29, 32.59], [5.1, 4.09, 32.31], [8.81, 4.08, 32.17], [7.0, 2.28, 32.11], [1.29, 4.08, 31.02], [3.94, 2.26, 30.81], [8.17, 4.11, 29.71], [6.33, 2.32, 29.65], [0.1, 2.32, 29.54], [3.18, 4.09, 29.29], [1.11, 4.11, 27.81], [8.61, 4.14, 27.11], [2.22, 2.14, 26.56], [9.8, 2.35, 25.81], [6.97, 5.89, 41.04], [0.13, 7.68, 40.99], [3.66, 7.68, 40.65], [1.86, 5.89, 40.29], [6.09, 7.67, 39.51], [8.92, 5.88, 39.42], [3.09, 7.67, 38.13], [1.24, 5.88, 37.92], [5.0, 5.89, 37.97], [8.02, 7.67, 37.82], [5.84, 7.68, 36.28], [3.37, 7.67, 35.56], [6.8, 5.88, 34.74], [4.34, 5.88, 34.03], [2.12, 5.87, 32.59], [5.1, 7.67, 32.31], [8.81, 7.66, 32.17], [7.0, 5.86, 32.11], [1.25, 7.67, 31.01], [3.95, 5.92, 30.82], [8.14, 7.6, 29.71], [6.32, 5.86, 29.64], [0.14, 5.87, 29.52], [3.05, 7.69, 29.2], [0.78, 7.58, 27.74], [8.18, 7.29, 26.97], [2.35, 5.97, 26.35], [0.03, 5.79, 25.61]], "relaxed_positions_A": [[4.87, 0.73, 7.13], [2.38, 4.64, 7.12], [3.11, 0.9, 6.96], [0.62, 4.48, 6.96], [4.97, 3.57, 8.44], [2.49, 1.8, 8.44], [3.08, 3.58, 8.48], [0.59, 1.79, 8.48], [4.96, 0.89, 10.05], [2.48, 4.48, 10.05], [3.06, 0.91, 10.03], [0.58, 4.47, 10.03], [4.96, 3.58, 11.59], [2.48, 1.79, 11.59], [3.07, 3.58, 11.58], [0.58, 1.79, 11.59], [4.96, 0.9, 13.13], [2.48, 4.48, 13.13], [3.07, 0.9, 13.13], [0.58, 4.48, 13.13], [4.96, 3.58, 14.68], [2.48, 1.79, 14.68], [3.07, 3.58, 14.68], [0.58, 1.79, 14.68], [4.96, 0.9, 16.24], [2.48, 4.48, 16.24], [3.07, 0.9, 16.24], [0.58, 4.48, 16.24], [4.96, 3.58, 17.79], [2.48, 1.79, 17.79], [3.07, 3.58, 17.79], [0.58, 1.79, 17.79], [4.96, 0.89, 19.35], [2.48, 4.48, 19.33], [3.06, 0.89, 19.35], [0.58, 4.48, 19.3], [4.97, 3.57, 20.87], [2.49, 1.78, 20.93], [3.08, 3.57, 20.84], [0.58, 1.77, 20.9], [4.94, 0.89, 22.54], [2.51, 4.48, 22.4], [3.03, 0.89, 22.54], [0.62, 4.52, 22.27], [4.86, 3.44, 23.8], [2.39, 1.94, 24.03], [3.1, 3.59, 23.86], [0.53, 1.88, 23.96], [4.87, 6.11, 7.13], [2.38, 10.01, 7.12], [3.11, 6.27, 6.96], [0.62, 9.85, 6.96], [4.97, 8.94, 8.44], [2.49, 7.18, 8.44], [3.08, 8.95, 8.48], [0.59, 7.16, 8.48], [4.96, 6.26, 10.05], [2.48, 9.85, 10.05], [3.06, 6.28, 10.03], [0.58, 9.84, 10.03], [4.96, 8.95, 11.59], [2.48, 7.17, 11.59], [3.07, 8.95, 11.58], [0.58, 7.16, 11.59], [4.96, 6.27, 13.13], [2.48, 9.85, 13.13], [3.07, 6.27, 13.13], [0.58, 9.85, 13.13], [4.96, 8.95, 14.68], [2.48, 7.16, 14.68], [3.07, 8.95, 14.68], [0.58, 7.16, 14.68], [4.96, 6.27, 16.24], [2.48, 9.85, 16.24], [3.07, 6.27, 16.24], [0.58, 9.85, 16.24], [4.96, 8.95, 17.79], [2.48, 7.16, 17.79], [3.07, 8.95, 17.79], [0.58, 7.16, 17.79], [4.96, 6.27, 19.34], [2.48, 9.85, 19.34], [3.06, 6.27, 19.34], [0.58, 9.85, 19.33], [4.97, 8.96, 20.89], [2.5, 7.18, 20.91], [3.07, 8.97, 20.89], [0.59, 7.19, 20.87], [4.98, 6.26, 22.5], [2.49, 9.83, 22.49], [3.08, 6.25, 22.46], [0.59, 9.85, 22.44], [4.82, 8.76, 23.82], [2.43, 7.08, 24.02], [3.05, 8.79, 23.9], [0.54, 7.01, 23.98], [9.84, 0.73, 7.13], [7.36, 4.64, 7.12], [8.08, 0.9, 6.96], [5.59, 4.48, 6.96], [0.0, 3.57, 8.44], [7.46, 1.8, 8.44], [8.05, 3.58, 8.48], [5.56, 1.79, 8.48], [9.93, 0.89, 10.05], [7.45, 4.48, 10.05], [8.03, 0.91, 10.03], [5.55, 4.47, 10.03], [9.94, 3.58, 11.59], [7.45, 1.79, 11.59], [8.04, 3.58, 11.58], [5.55, 1.79, 11.59], [9.94, 0.9, 13.13], [7.45, 4.48, 13.13], [8.04, 0.9, 13.13], [5.55, 4.48, 13.13], [9.94, 3.58, 14.68], [7.45, 1.79, 14.68], [8.04, 3.58, 14.68], [5.55, 1.79, 14.68], [9.94, 0.9, 16.24], [7.45, 4.48, 16.24], [8.04, 0.9, 16.24], [5.55, 4.48, 16.24], [9.94, 3.58, 17.79], [7.45, 1.79, 17.79], [8.04, 3.58, 17.79], [5.55, 1.79, 17.79], [9.94, 0.89, 19.34], [7.45, 4.48, 19.33], [8.04, 0.9, 19.35], [5.55, 4.48, 19.33], [9.92, 3.56, 20.82], [7.43, 1.79, 20.9], [8.03, 3.58, 20.87], [5.53, 1.77, 20.92], [9.93, 0.9, 22.48], [7.45, 4.48, 22.47], [8.04, 0.88, 22.47], [5.57, 4.49, 22.43], [9.92, 3.68, 23.74], [7.35, 1.93, 23.87], [8.11, 3.56, 23.9], [5.58, 1.81, 24.0], [9.84, 6.11, 7.13], [7.36, 10.01, 7.12], [8.08, 6.27, 6.96], [5.59, 9.85, 6.96], [0.0, 8.94, 8.44], [7.46, 7.18, 8.44], [8.05, 8.95, 8.48], [5.56, 7.16, 8.48], [9.93, 6.26, 10.05], [7.45, 9.85, 10.05], [8.03, 6.28, 10.03], [5.55, 9.84, 10.03], [9.94, 8.95, 11.59], [7.45, 7.17, 11.59], [8.04, 8.95, 11.58], [5.55, 7.16, 11.59], [9.94, 6.27, 13.13], [7.45, 9.85, 13.13], [8.04, 6.27, 13.13], [5.55, 9.85, 13.13], [9.94, 8.95, 14.68], [7.45, 7.16, 14.68], [8.04, 8.95, 14.68], [5.55, 7.16, 14.68], [9.94, 6.27, 16.24], [7.45, 9.85, 16.24], [8.04, 6.27, 16.24], [5.55, 9.85, 16.24], [9.94, 8.95, 17.79], [7.45, 7.16, 17.79], [8.04, 8.95, 17.79], [5.55, 7.16, 17.79], [9.94, 6.27, 19.33], [7.45, 9.85, 19.35], [8.04, 6.28, 19.35], [5.56, 9.85, 19.34], [9.93, 8.97, 20.88], [7.43, 7.17, 20.9], [8.03, 8.96, 20.94], [5.54, 7.16, 20.9], [9.93, 6.25, 22.37], [7.46, 9.87, 22.51], [8.05, 6.28, 22.47], [5.56, 9.84, 22.5], [0.15, 8.81, 23.89], [7.42, 7.27, 23.95], [8.18, 9.0, 24.09], [5.64, 7.18, 23.98], [6.99, 9.47, 41.11], [0.14, 0.51, 41.06], [3.67, 0.52, 40.71], [1.88, 9.47, 40.35], [6.11, 0.51, 39.57], [8.94, 9.47, 39.49], [3.1, 0.51, 38.19], [1.26, 9.47, 37.98], [5.01, 9.47, 38.04], [8.04, 0.51, 37.89], [5.86, 0.52, 36.34], [3.39, 0.51, 35.62], [6.82, 9.46, 34.81], [4.36, 9.46, 34.09], [2.13, 9.45, 32.66], [5.12, 0.51, 32.37], [8.83, 0.5, 32.24], [7.02, 9.45, 32.18], [1.26, 0.51, 31.07], [3.97, 9.45, 30.88], [8.18, 0.53, 29.76], [6.4, 9.44, 29.68], [0.09, 9.43, 29.51], [3.07, 0.45, 29.28], [0.71, 0.53, 27.84], [8.12, 0.82, 27.0], [1.11, 9.5, 26.08], [8.53, 9.42, 25.98], [6.99, 2.31, 41.11], [0.14, 4.1, 41.06], [3.67, 4.1, 40.71], [1.88, 2.31, 40.35], [6.11, 4.09, 39.57], [8.94, 2.31, 39.49], [3.1, 4.09, 38.19], [1.26, 2.3, 37.98], [5.01, 2.31, 38.04], [8.04, 4.09, 37.89], [5.86, 4.1, 36.34], [3.39, 4.09, 35.62], [6.82, 2.3, 34.81], [4.36, 2.3, 34.09], [2.13, 2.29, 32.66], [5.12, 4.09, 32.37], [8.83, 4.08, 32.24], [7.02, 2.28, 32.18], [1.29, 4.07, 31.09], [3.98, 2.25, 30.85], [8.24, 4.11, 29.75], [6.39, 2.32, 29.7], [0.15, 2.32, 29.56], [3.18, 4.12, 29.33], [1.09, 4.19, 27.83], [8.6, 4.13, 27.1], [2.22, 2.14, 26.59], [9.8, 2.36, 25.81], [6.99, 5.89, 41.11], [0.14, 7.68, 41.06], [3.67, 7.68, 40.71], [1.88, 5.89, 40.35], [6.11, 7.68, 39.57], [8.94, 5.89, 39.49], [3.1, 7.68, 38.19], [1.26, 5.89, 37.98], [5.01, 5.89, 38.04], [8.04, 7.68, 37.89], [5.86, 7.68, 36.34], [3.39, 7.68, 35.62], [6.82, 5.88, 34.81], [4.36, 5.88, 34.09], [2.13, 5.87, 32.66], [5.12, 7.67, 32.37], [8.83, 7.66, 32.24], [7.02, 5.86, 32.18], [1.27, 7.67, 31.07], [3.99, 5.92, 30.88], [8.19, 7.6, 29.76], [6.37, 5.85, 29.7], [0.17, 5.87, 29.57], [3.09, 7.7, 29.27], [0.85, 7.55, 27.8], [8.24, 7.26, 26.98], [2.39, 5.99, 26.36], [0.05, 5.78, 25.62]], "largest_force_eV_per_A": 0.062}, "run_times": ["structure search with the learned potential PET-MAD and D3 (276 atoms): 848 s on 16 vCPUs (AMD EPYC).", "r²SCAN+rVV10 potentials and edges of a bulk crystal in our DFT code (4 atoms): 4 s on 16 vCPUs (AMD EPYC).", "HSE06 band edges of a bulk crystal in our DFT code (4 atoms): 8 s on 16 vCPUs (Intel Xeon).", "r²SCAN+rVV10 relaxation of a slab in our DFT code, 7 runs (84 to 276 atoms): 71 to 1,404 s each on 16 vCPUs (AMD EPYC, Intel Xeon).", "r²SCAN+rVV10 single point of a slab in our DFT code, 3 runs (276 atoms): 380 to 636 s each on 60 vCPUs (AMD EPYC).", "r²SCAN+rVV10 single point of a slab in our DFT code, 4 runs (84 to 192 atoms): 169 to 221 s each on 16 vCPUs (AMD EPYC, Intel Xeon)."]}